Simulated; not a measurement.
{"material": "Im-3m V(110) on P-4m2 AlInAs₂(100) [zincblende (110)]", "family": "metals on semiconductors and insulators", "design": {"substrate": "AlInAs2", "film": "V", "fit": 1}, "method": "One abrupt interface between two stoichiometric slabs in vacuum, at 0 K, with the film strained to the substrate. Indices are on the axes of each space group's standard setting. Each crystal was relaxed beforehand in r²SCAN+rVV10 in VASP. The learned potential PET-MAD ranked its faces and endings, and with D3 chose the arrangement, and but for magnetic metals and some other magnets set the film's thinning and inner displacements and each slab's far face, which DFT holds as they are. r²SCAN+rVV10 in our DFT code (PAW, 480 eV, dipole correction) relaxed up to 6 Å on each side of the interface, and the same atoms of each slab alone, for up to three pairs of endings. The values are those of the pair with the highest work of separation less the cost of its two cuts, which is the potential's less what the bare slabs gain in DFT. Band edges are those of the unstrained bulk crystals in HSE06, plus any spin–orbit shift from r²SCAN in VASP, lined up by the atoms' potentials in each slab's middle, and followed to the interface along any field there.", "check_against_measurements": {"summary": "The barriers were compared with published measurements on 249 pairs, whatever face was measured and with a pair's two barriers related by its measured gap, and were 0.45 eV off for electrons and 0.53 for holes (root mean square), with the largest misses on wide gaps. Their differences between two substrates under one metal beat predicting none, though for electrons only narrowly without the gaps of over 5 eV, but those between two metals on one substrate didn't: they were 0.44 eV off against 0.38, though 70% of those measured at 0.2 eV or more had the right sign. The works were compared with those of 62 pairs, mostly from liquid drops on ceramics or glass and then raised by 28% (the median by which the solid metals' calculated surface energies exceed their liquids' measured surface tensions), and were 0.76 J/m² too high on average, most of all on nitrides, SiC and diamond, and their differences were worse than predicting none (1.04 against 0.54 J/m²). The dipole is unchecked. Where two metals' barriers were calculated to differ by 0.65 eV or more, the measured difference was typically a third of that, so a ranking of metals is the calculation's, and may not hold in real contacts. The 25 electron barriers that were calculated at 0.6 eV or less, with 1.5 eV or more for holes, were 0.5 eV too low on average. About a fifth of the library was added after this comparison: most of its magnets, ordered alloys and semimetals, every crystal of over 24 atoms, and those with Pr, Nd or a noble gas. Eleven electron barriers with those metals, seven of them Cr's, were then 0.77 eV off, or 0.43 without Cr on BN, which was 2.2 eV too low. Three more were stopped unfinished.", "properties": {"electron barrier": {"bar": "missed, with an error in a change of substrate of 0.63 eV, against a bar of 0.40 and 1.31 for predicting no change", "least_change_taken_as_resolved": "0.65 eV"}, "hole barrier": {"bar": "missed, with an error in a change of substrate of 0.80 eV, against a bar of 0.40 and 1.71 for predicting no change", "least_change_taken_as_resolved": "0.8 eV"}}, "failed": {"a barrier's change between two metals on one substrate": "an error of 0.44 eV, against a bar of 0.40 and 0.38 for predicting no change", "work of separation": "an error in a change of 1.04 J/m², against a bar of 0.45 and 0.54 for predicting no change"}}, "known_limit": "Against measurements of liquid metals on crystals with a gap, this method's works of separation did worse than predicting no change. They are those of ideal, clean faces, and can be many times the measured ones, above all on diamond, SiC and nitrides.", "warnings": ["Under this face, AlInAs₂'s ordered cell has planes with unlike shares of In and Al, where a random alloy's are alike. So its bare levels and the values belong to this ordering and ending, and needn't be the alloy's.", "V is taken to have no magnetic order, and so has no spin here, whether or not r²SCAN would give it a moment.", "AlInAs₂ is a small ordered cell, which stands for a crystal whose mixed atoms are usually disordered. Its gap and band edges may differ from a random one's by a few tenths of an eV.", "Nothing tests how far the two crystals would react in time, or whether this interface could be grown. Other faces, endings or oxygen contents can give very different values."], "substrate": {"formula": "AlInAs2", "space_group": "P-4m2", "lattice_lengths_A": [4.14, 4.14, 5.898], "face": "(100)", "cells_in_the_ending": 1, "outer_planes_before_relaxing": "AlAs, InAs at 2.1 Å", "on_the_relaxed_bare_face": "each element's outermost atom lies at a depth of 0.0 Å for As, 0.8 Å for Al and 2.2 Å for In", "hse06_gap_eV": 1.4, "r2scan_rvv10_gap_without_spin_orbit_coupling_eV": 1.22, "spin_orbit_coupling_included": true, "bare_ionisation_energy_eV": 5.45, "bare_electron_affinity_eV": 4.05}, "film": {"formula": "V", "space_group": "Im-3m", "lattice_lengths_A": [2.979, 2.979, 2.979], "face": "(110)", "cells_in_the_ending": 1, "outer_planes_before_relaxing": "V, V at 2.1 Å", "note": "The lattice lengths are the unstrained crystal's, and the bare levels the strained film's.", "bare_work_function_eV": 5.03}, "fit": "4 cells of V(110) on 1 of AlInAs₂(100), with [1-10] along [010], in 24.4 Å² and 48 atoms; the film is strained by −1.0% and −1.7% in the plane and +2.0% along its normal", "values": {"electron_barrier_eV": 0.26, "hole_barrier_eV": 1.13, "work_of_separation_J_per_m2": 2.96, "shortest_distance_across_A": 2.49, "interface_dipole_eV": 0.72}, "standard_errors": {"electron_barrier_eV": 0.01, "hole_barrier_eV": 0.01, "interface_dipole_eV": 0.06, "shortest_distance_across_A": 0.01}, "definitions": {"electron_barrier_eV": "The substrate's conduction edge less the Fermi level.", "hole_barrier_eV": "The Fermi level less the substrate's valence edge.", "work_of_separation_J_per_m2": "The energy to part the interface into two relaxed slabs, with the film still strained.", "shortest_distance_across_A": "The shortest distance between an atom of the substrate and one of the film.", "interface_dipole_eV": "How far joining raises the film's levels against the substrate's, from where a common vacuum level puts them.", "standard_errors": "Rough allowances for tied endings, a field in a slab, charge in r²SCAN's bands or a semimetal's gap on the k-mesh. They aren't statistical, and leave out the method's own error."}, "search": ["the learned potential PET-MAD, with D3's dispersion, relaxed 32 placings of 2 pairs of endings, and has a work of separation of 3.02 J/m² for this one", "AlInAs₂ ends, before relaxing and in one cell of its face, in AlAs, InAs at 2.1 Å", "AlInAs₂'s indices are on its ordered cell's axes, and its (100) is the (110) face of its parent zincblende"], "other_endings": ["in the same DFT with AlInAs₂ ending in InAs, AlAs at 2.1 Å, which ranks 0.01 J/m² behind: electron barrier 0.28 eV, hole barrier 1.12 eV, dipole +0.85 eV and work of separation 2.95 J/m², with a bare ionisation energy of 5.31 eV for AlInAs₂ and V–As nearest across (its joined cell's furthest atom, of In, moved 0.48 Å)", "another pair of endings ties with the first, in this ranking or in the potential's alone, so its values could have come first"], "bonding": "shortest distance across 2.49 Å (V–As, the film's atom first); contacts within 1.17 times their covalent radii and 0.7 Å of both atoms' shortest: V–As 16.4 per nm² at 2.49–2.78 Å, V–Al 16.4 per nm² at 2.52–2.89 Å", "structure": {"cell_A": [[4.14, 0.0, 0.0], [0.0, 5.898, 0.0], [0.0, 0.0, 50.4]], "symbols": "In As Al As In As Al As In As Al As In As Al As In As Al As In As Al As V V V V V V V V V V V V V V V V V V V V V V V V", "substrate_atoms": 24, "positions_from_the_learned_potential_A": [[4.14, 5.46, 8.04], [2.07, 4.08, 7.39], [2.07, 2.95, 9.57], [0.0, 1.6, 9.63], [0.0, 5.88, 11.73], [2.07, 4.27, 11.69], [2.07, 2.95, 13.77], [0.0, 1.6, 13.77], [0.0, 0.0, 15.84], [2.07, 4.3, 15.84], [2.07, 2.95, 17.91], [0.0, 1.6, 17.91], [0.0, 0.0, 19.98], [2.07, 4.3, 19.98], [2.07, 2.95, 22.05], [0.0, 1.6, 22.05], [0.0, 0.0, 24.12], [2.07, 4.3, 24.12], [2.06, 2.94, 26.16], [4.13, 1.61, 26.21], [4.14, 5.88, 28.25], [2.07, 4.28, 28.22], [2.06, 3.24, 30.42], [4.13, 1.44, 30.47], [2.06, 5.88, 43.01], [2.06, 4.4, 41.0], [2.06, 5.88, 38.84], [2.05, 4.41, 36.71], [2.06, 0.02, 34.57], [2.06, 4.44, 32.67], [4.13, 1.45, 43.01], [4.13, 5.88, 41.0], [4.13, 1.46, 38.84], [4.13, 5.89, 36.71], [4.13, 1.45, 34.51], [4.13, 5.78, 32.39], [2.06, 2.93, 43.01], [2.06, 1.46, 41.0], [2.06, 2.93, 38.84], [2.05, 1.46, 36.69], [2.05, 2.91, 34.56], [2.06, 1.41, 32.35], [4.13, 4.4, 43.01], [4.13, 2.93, 41.0], [4.13, 4.41, 38.84], [4.12, 2.92, 36.71], [4.13, 4.4, 34.6], [4.13, 3.0, 32.41]], "relaxed_positions_A": [[4.14, 5.46, 8.04], [2.07, 4.08, 7.39], [2.07, 2.95, 9.57], [0.0, 1.6, 9.63], [0.0, 5.88, 11.73], [2.07, 4.27, 11.69], [2.07, 2.95, 13.77], [0.0, 1.6, 13.77], [0.0, 0.0, 15.84], [2.07, 4.3, 15.84], [2.07, 2.95, 17.91], [0.0, 1.6, 17.91], [0.0, 0.0, 19.98], [2.07, 4.3, 19.98], [2.07, 2.95, 22.05], [0.0, 1.6, 22.05], [0.0, 0.0, 24.12], [2.07, 4.3, 24.12], [2.07, 2.94, 26.17], [4.14, 1.6, 26.2], [4.13, 5.89, 28.27], [2.06, 4.3, 28.21], [2.06, 3.31, 30.45], [4.13, 1.42, 30.49], [2.06, 5.88, 43.06], [2.06, 4.41, 41.05], [2.06, 5.89, 38.89], [2.06, 4.41, 36.72], [2.06, 0.02, 34.61], [2.06, 4.41, 32.72], [4.13, 1.46, 43.06], [4.13, 5.88, 41.05], [4.13, 1.46, 38.89], [4.13, 5.89, 36.73], [4.13, 1.45, 34.54], [4.13, 5.76, 32.43], [2.06, 2.93, 43.06], [2.06, 1.46, 41.05], [2.06, 2.94, 38.89], [2.06, 1.46, 36.71], [2.06, 2.9, 34.59], [2.06, 1.37, 32.34], [4.13, 4.41, 43.06], [4.13, 2.94, 41.05], [4.13, 4.41, 38.89], [4.13, 2.93, 36.73], [4.13, 4.4, 34.63], [4.13, 2.99, 32.44]], "largest_force_eV_per_A": 0.022}, "run_times": ["structure search with the learned potential PET-MAD and D3 (48 atoms): 112 s on 16 vCPUs (AMD EPYC).", "r²SCAN+rVV10 potentials and edges of a bulk crystal in our DFT code (4 atoms): 4 s on 16 vCPUs (AMD EPYC).", "HSE06 band edges of a bulk crystal in our DFT code (4 atoms): 7 s on 16 vCPUs (AMD EPYC).", "r²SCAN+rVV10 relaxation of a slab in our DFT code, 5 runs (24 to 48 atoms): 26 to 159 s each on 16 vCPUs (AMD EPYC).", "r²SCAN+rVV10 single point of a slab in our DFT code, 5 runs (24 to 48 atoms): 22 to 126 s each on 16 vCPUs (AMD EPYC, Intel Xeon)."]}